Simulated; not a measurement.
{"material": "amorphous Si₆₀Al₃₄Y₆ oxynitride with 33% N", "family": "silicate, aluminate and oxynitride glasses", "design": {"Al": 34, "Mg": 0, "Sr": 0, "La": 0, "Y": 6, "Sc": 0, "Ta": 0, "Ti": 0, "nitrogen": 33}, "nominal_atomic_percent": {"Si": 23.57, "Al": 13.36, "Y": 2.36, "O": 40.67, "N": 20.03}, "method": "One small cell of this glass, which a learned potential quenched from the melt. r²SCAN in the DFT code relaxed the atoms without spin, in a cell whose volume the potential had set, and HSE06 was run on the result. A gap lies between a cell's highest filled and lowest empty levels at Γ, so tail and defect states count. The formation energy is from the elements' crystals and O₂ and N₂ molecules, with no correction. The quench is many orders of magnitude faster than any real melt's, and the glass has no hydrogen or pores, so a deposited film may be denser or lighter. This composition may crystallise, unmix or lose nitrogen when it is really melted.", "check_against_measurements": "None of these values has been checked against measurements.", "atoms_in_the_cell": {"Al": 10, "N": 16, "O": 32, "Si": 19, "Y": 2}, "shows_crystalline_order": false, "formation_energy_ev_per_atom": -2.345, "r2scan_gap_ev": 3.986, "hse06_gap_ev": 4.927, "relaxation": {"converged": true, "steps": 7, "energy_change_ev": -0.089, "largest_force_left_ev_per_angstrom": 0.045}, "structure_from_the_learned_potential": {"cubic_cell_side_angstrom": 9.914, "positions_angstrom": {"Al": [[4.019, 3.488, 2.693], [2.972, 2.919, 7.658], [2.463, 5.284, 5.511], [3.342, 8.806, 2.013], [4.888, 3.707, 5.329], [7.325, 3.751, 2.541], [1.585, 7.523, 7.7], [3.07, 8.655, 5.214], [5.768, 8.51, 0.16], [6.285, 8.601, 3.043]], "N": [[6.318, 3.786, 6.559], [1.182, 1.397, 4.847], [2.53, 9.708, 0.727], [3.965, 4.818, 4.011], [7.878, 7.827, 2.522], [9.461, 3.911, 9.414], [5.13, 8.953, 8.441], [9.176, 6.139, 4.453], [0.755, 4.253, 5.176], [6.518, 0.852, 6.554], [4.163, 2.042, 4.594], [2.371, 3.291, 9.368], [6.582, 0.32, 3.883], [6.689, 4.591, 9.213], [5.057, 6.735, 9.841], [8.576, 5.552, 7.368]], "O": [[2.556, 2.376, 2.553], [4.293, 4.361, 1.083], [1.132, 6.293, 6.468], [6.339, 3.12, 3.905], [3.207, 7.03, 2.25], [8.709, 2.66, 6.039], [5.808, 6.383, 7.252], [2.974, 6.93, 4.851], [5.11, 9.076, 1.71], [8.923, 3.77, 3.128], [0.076, 8.728, 3.977], [6.507, 5.187, 1.949], [5.231, 7.439, 3.815], [5.024, 1.981, 2.126], [2.946, 9.657, 3.64], [1.013, 6.175, 8.932], [7.463, 2.731, 1.135], [4.115, 1.553, 7.891], [8.71, 6.52, 0.207], [0.006, 8.816, 1.022], [1.122, 2.571, 7.305], [1.549, 8.893, 6.07], [3.271, 7.075, 7.685], [7.663, 2.228, 8.429], [0.953, 8.881, 8.527], [8.941, 0.215, 5.835], [7.582, 8.215, 5.111], [1.176, 5.199, 2.484], [0.449, 1.288, 9.663], [4.316, 9.426, 6.025], [7.443, 8.807, 0.124], [3.428, 4.128, 6.493]], "Si": [[9.385, 5.597, 8.968], [6.797, 5.109, 7.541], [1.008, 9.64, 0.023], [0.788, 2.759, 9.072], [0.39, 2.653, 5.768], [4.776, 7.269, 8.199], [3.993, 6.466, 3.602], [0.07, 4.845, 3.569], [2.683, 1.44, 3.918], [0.456, 9.744, 5.192], [7.28, 2.387, 6.854], [5.594, 1.649, 3.649], [5.685, 5.268, 0.558], [8.697, 7.696, 3.97], [9.642, 5.606, 6.0], [5.019, 0.25, 7.257], [7.368, 9.842, 5.369], [8.527, 7.99, 0.966], [7.807, 3.306, 9.616]], "Y": [[3.672, 1.608, 0.398], [2.324, 5.452, 0.688]]}}, "structure_relaxed_by_dft": {"cubic_cell_side_angstrom": 9.914, "positions_angstrom": {"Al": [[4.05, 3.457, 2.732], [2.97, 2.917, 7.662], [2.467, 5.288, 5.506], [3.338, 8.802, 2.0], [4.898, 3.72, 5.324], [7.33, 3.772, 2.532], [1.597, 7.487, 7.735], [3.071, 8.674, 5.212], [5.77, 8.496, 0.152], [6.281, 8.611, 3.03]], "N": [[6.325, 3.783, 6.562], [1.171, 1.401, 4.829], [2.527, 9.719, 0.712], [3.961, 4.83, 4.01], [7.87, 7.812, 2.521], [9.458, 3.904, 9.452], [5.129, 8.951, 8.428], [9.165, 6.129, 4.465], [0.757, 4.259, 5.163], [6.522, 0.863, 6.555], [4.16, 2.091, 4.546], [2.363, 3.28, 9.369], [6.599, 0.321, 3.884], [6.694, 4.595, 9.214], [5.043, 6.729, 9.843], [8.587, 5.553, 7.384]], "O": [[2.548, 2.392, 2.549], [4.312, 4.34, 1.11], [1.136, 6.28, 6.479], [6.306, 3.141, 3.87], [3.224, 7.024, 2.249], [8.711, 2.672, 6.03], [5.82, 6.383, 7.255], [2.961, 6.943, 4.845], [5.106, 9.061, 1.697], [8.931, 3.76, 3.116], [0.055, 8.714, 3.985], [6.523, 5.217, 1.942], [5.219, 7.479, 3.842], [5.023, 1.928, 2.121], [2.94, 9.678, 3.631], [1.031, 6.148, 8.966], [7.439, 2.729, 1.136], [4.122, 1.558, 7.898], [8.705, 6.525, 0.205], [9.914, 8.813, 1.024], [1.12, 2.584, 7.298], [1.555, 8.922, 6.06], [3.285, 7.056, 7.659], [7.679, 2.227, 8.431], [0.961, 8.848, 8.536], [8.95, 0.215, 5.845], [7.574, 8.217, 5.128], [1.15, 5.22, 2.477], [0.448, 1.275, 9.621], [4.314, 9.461, 6.009], [7.439, 8.807, 0.114], [3.427, 4.12, 6.487]], "Si": [[9.398, 5.59, 8.997], [6.802, 5.113, 7.543], [0.992, 9.63, 0.019], [0.774, 2.757, 9.074], [0.392, 2.655, 5.763], [4.783, 7.265, 8.2], [4.003, 6.483, 3.614], [0.06, 4.84, 3.575], [2.67, 1.453, 3.903], [0.452, 9.738, 5.179], [7.292, 2.386, 6.863], [5.606, 1.645, 3.641], [5.688, 5.269, 0.561], [8.67, 7.687, 3.98], [9.64, 5.595, 6.01], [5.02, 0.258, 7.254], [7.375, 9.845, 5.372], [8.515, 7.995, 0.963], [7.801, 3.306, 9.627]], "Y": [[3.673, 1.605, 0.404], [2.344, 5.41, 0.714]]}}, "run_times": ["a learned potential's quench at 7 K/ps in LAMMPS, 4 melts to a run, 4 runs (399 to 402 atoms): 4,329 to 4,925 s each on 4 vCPUs (AMD EPYC).", "a learned potential's quench of 6 small cells in LAMMPS (79 atoms): 274 s on 4 vCPUs (AMD EPYC).", "r²SCAN relaxation, 6 runs (79 to 81 atoms): 21 to 64 s each on 16 vCPUs (AMD EPYC, Intel Xeon).", "r²SCAN single point, 6 runs (79 to 81 atoms): 5 to 20 s each on 16 vCPUs (AMD EPYC, Intel Xeon).", "HSE06 single point, 6 runs (79 to 81 atoms): 12 to 48 s each on 16 vCPUs (AMD EPYC, Intel Xeon)."]}